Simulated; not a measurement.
{"property": "nucleation of a metal on a surface: a small cluster", "metal": "Ru", "atoms": 3, "substrate": "Mo(110), with half a layer of O in threefold hollows (2×1)", "series": ["Ru clusters on Mo(110), with half a layer of O in threefold hollows (2×1), by the number of atoms", "Clusters of 3 atoms on Mo(110), with half a layer of O in threefold hollows (2×1), by the metal", "Clusters of 3 Ru atoms, by the substrate"], "slab": "The slab was cut from the bulk crystal, with 4 atomic layers. The lowest 2 are held at the bulk's places. Its cell has 72 atoms. The pattern of O is borrowed from W(110).", "method": "Plane-wave PAW DFT, with a dipole correction, a 3×3 k-mesh and 0.15 eV of Gaussian smearing, from which the energies are extrapolated to none. r²SCAN+rVV10 (cutoff 570 eV) chose the structures. RPBE (510 eV) and PBEsol (510 eV) relaxed those again wherever they give a value, with no wider search. All are on r²SCAN+rVV10's lattice. In the DFT code each final energy had a search for lower electronic states with collinear spins, which doesn't try every magnetic order. There is no spin–orbit, zero-point or thermal term, and no vibrations were calculated. The free atom is in each method's lowest state, which needn't be the real atom's.", "search": "The learned potentials PET-MAD-S v1.6.0 and PET-OMat-S v1.0.0 (with D3) and a third one relaxed 594 random, grown and altered starts, some of them as deep as the lone adatom, and any that split or came within 4.3 Å of its periodic image was dropped. r²SCAN+rVV10 at 450 eV on a 2×2 k-mesh shifted off Γ began to relax 16 of their low structures, and went on with 4, of which 1 had the full settings. A potential also chose some of the relaxations' steps, but every structure here ends on DFT's own forces (at most 0.06 eV/Å, or 0.08 in the other relaxed methods). The lone adatom was relaxed from a structure that another search had found. In RPBE the lone adatom is a lower one, at another site or spin than the one that is printed, from a separate search for its diffusion in the same cell. The clusters had no such search, so that is left out of the agreement on the binding's sign.", "definitions": "On the learned potentials most of this metal's clusters break bonds of this surface, so flat and heaped ones aren't compared. The energies are of the lowest structure that was met by relaxing clusters onto the surface, and include any reaction, so the binding against free atoms is only a lower bound. A positive binding is a gain.", "known_errors": "This method missed our own marks against measurements. In r²SCAN+rVV10, dimers' binding on metals had a median error of 47% (0.09 eV; always guessing the measured median gives 34%), too strong in 6 of 14, with the right sign in 10 of 11 changes over 0.1 eV. Lone atoms' binding, nearly all on metals, had a median error of 26% (0.53 eV; always guessing the measured median gives 15%), too strong in 21 of 26, with the right sign in 48 of 62 changes over 0.1 eV. Whether the flat cluster of six is the lower gave the observed wetting in 50 of 59 pairs, and wrongly said 'wets' in 9 and 'does not wet' in 0, while guessing that metals alone are wetted gets 50. No nitride, silica or passivated face was among these. A search of twice the effort from another seed, on 5 random pairs of this sort, ended over 0.1 eV lower for 3 of 10 structures and as much higher for 1 (by at most 0.6 eV, or 4% of that one's binding against free atoms).", "doubts": ["Some of these results are doubtful; see the notes after them."], "energies_eV": {"binding per atom, against lone adatoms": {"r²SCAN+rVV10": 0.33, "RPBE": 0.12, "PBEsol": 0.31}, "energy per atom over the bulk metal": {"r²SCAN+rVV10": 1.27, "RPBE": 1.13, "PBEsol": 1.28}, "binding per atom, against free atoms": {"r²SCAN+rVV10": 5.4, "RPBE": 4.85, "PBEsol": 6.49}}, "agreement_on_the_sign": {"binding per atom, against lone adatoms": "all 2 methods agree"}, "structures_in_r²SCAN+rVV10": {"surface_cell_ang": [[10.89, 0.0], [-3.63, 10.27]], "lowest": {"shape": "a line", "distances_between_neighbours_ang": [2.8, 2.81], "each_atom's_nearest_in_the_slab_ang": ["Mo 2.34, Mo 2.42", "Mo 2.38, Mo 2.38", "Mo 2.34, Mo 2.43"], "heights_over_the_clean_slab's_highest_atom_but_H_ang": [0.68, 0.65, 0.68], "slab_bonds_parted": {"Mo–O": 4}, "largest_move_of_a_slab_atom_but_H_ang": 1.2, "bader_charge_e": -1.2, "atoms'_Hirshfeld_moments_muB": [0.0, 0.0, 0.0], "moment_of_the_cell_muB": 0.0, "work_function_eV": 4.38, "binding_within_the_cluster_lifted_off_and_frozen_eV": 3.06, "binding_of_that_frozen_cluster_to_the_slab_eV": 13.14, "distance_to_its_periodic_image_ang": 5.3, "atoms_from_its_middle_ang": ["Ru -0.92 2.65 0.01", "Ru 0.00 0.00 -0.02", "Ru 0.92 -2.65 0.01"], "nearest_slab_atoms_ang": ["Mo 0.02 -3.93 -1.73", "Mo -0.02 3.94 -1.73", "Mo -0.92 -1.37 -1.73", "Mo 0.91 1.38 -1.73", "Mo -1.80 1.20 -1.72", "Mo 1.80 -1.19 -1.72", "Mo 2.68 -3.78 -1.75", "Mo -2.68 3.79 -1.75", "O 1.46 4.80 -0.66", "O -1.47 -4.80 -0.66", "O 4.14 -2.95 -0.64", "O -4.14 2.96 -0.64", "O -2.40 -2.24 -0.66", "O 2.40 2.25 -0.66", "O 3.29 -0.34 -0.64", "O -3.30 0.34 -0.64"]}}, "lone_adatom": {"binding_against_the_free_atom_eV": {"r²SCAN+rVV10": 5.08, "RPBE": 4.74, "PBEsol": 6.18}, "in_r²SCAN+rVV10": {"each_atom's_nearest_in_the_slab_ang": ["Mo 2.32, Mo 2.36"], "heights_over_the_clean_slab's_highest_atom_but_H_ang": [0.63], "slab_bonds_parted": {"Mo–O": 2}, "largest_move_of_a_slab_atom_but_H_ang": 2.56, "bader_charge_e": -0.44, "atoms'_Hirshfeld_moments_muB": [0.0], "moment_of_the_cell_muB": 0.0, "work_function_eV": 4.78}}, "free_atom's_unpaired_electrons": {"r²SCAN+rVV10": 4.0, "RPBE": 4.0, "PBEsol": 4.0}, "bulk_metal_cohesive_energy_eV": {"r²SCAN+rVV10": 6.67, "RPBE": 5.98, "PBEsol": 7.77}, "clean_slab_in_r²SCAN+rVV10": {"work_function_eV": 5.16}, "other_runs": "Those of the lone adatom, the clean slab and the other references are in this pair's record of two atoms, and each smaller cluster's in its own.", "notes_on_the_results": {"doubts": ["Under the lone adatom, a slab atom over 4.5 Å away moved by 2.6 Å, so its energy may include a change of the surface itself.", "Under the lowest cluster of 2, a slab atom over 4.5 Å away moved by 1.1 Å, so its energy may include a change of the surface itself.", "On the learned potentials, bonds of the slab parted under 94% of the clusters of four that were let down on it. Such structures are many, so a lower one may well have been missed, for the lone adatom too."]}, "run_times": ["relaxations with a learned potential, and not DFT, 2 runs (75 atoms): 12 to 13 s each on one shared H100.", "search for a cluster's structures on the learned potential PET-MAD-S v1.6.0 (75 atoms): 625 s on 8 vCPUs (Intel Xeon).", "search for a cluster's structures on the learned potential PET-OMat-S v1.0.0 (75 atoms): 1,067 s on 8 vCPUs (Intel Xeon).", "r²SCAN+rVV10 points of a first look at a cluster, in the DFT code, 2 runs (75 atoms): 429 to 553 s each on 8 vCPUs (AMD EPYC, Intel Xeon).", "r²SCAN+rVV10 points of a first look at a cluster (first steps chosen on PET-MAD-S v1.6.0, corrected to them), in the DFT code, 5 runs (75 atoms): 289 to 578 s each on 8 vCPUs (AMD EPYC, Intel Xeon).", "r²SCAN+rVV10 points of a first look at a cluster (first steps chosen on PET-OMat-S v1.0.0, corrected to them), in the DFT code (75 atoms): 684 s on 8 vCPUs (Intel Xeon).", "r²SCAN+rVV10 points that relax a cluster (first steps chosen on PET-MAD-S v1.6.0, corrected to them), in the DFT code, 3 runs (75 atoms): 438 to 685 s each on 8 vCPUs (AMD EPYC, Intel Xeon).", "r²SCAN+rVV10 points that relax a cluster, with the search for lower states (first steps chosen on PET-MAD-S v1.6.0, corrected to them), in the DFT code (75 atoms): 2,475 s on 16 vCPUs (Intel Xeon).", "search for a cluster's structures at the lone adatom's depth, on the learned potential PET-MAD-S v1.6.0, 2 runs (75 atoms): 86 to 115 s each on 16 vCPUs (AMD EPYC).", "search for a cluster's structures at the lone adatom's depth, on the learned potential PET-OMat-S v1.0.0, 2 runs (75 atoms): 100 to 117 s each on 16 vCPUs (Intel Xeon).", "r²SCAN+rVV10 points of a first look at a cluster (first steps chosen on PET-MAD-S v1.6.0, corrected to them), in the DFT code, 4 runs (75 atoms): 27 to 63 s each on one H100.", "r²SCAN+rVV10 points of a first look at a cluster (first steps chosen on PET-OMat-S v1.0.0, corrected to them), in the DFT code, 3 runs (75 atoms): 23 to 34 s each on one H100.", "RPBE points that relax a cluster, with the search for lower states (first steps chosen on PET-MAD-S v1.6.0, corrected to them), in the DFT code (75 atoms): 555 s on 16 vCPUs (AMD EPYC).", "PBEsol points that relax a cluster, with the search for lower states (first steps chosen on PET-MAD-S v1.6.0, corrected to them), in the DFT code (75 atoms): 457 s on 16 vCPUs (AMD EPYC).", "r²SCAN+rVV10 single points of a cluster lifted off its slab, with the search for lower states, in the DFT code (3 atoms): 1,810 s on 8 vCPUs (AMD EPYC 9755)."]}